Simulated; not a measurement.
{"material": "F-43m SiGe(110) on C2/m Sb₂AsS₂(20-1)", "family": "junctions of semiconductors and insulators", "design": {"substrate": "Sb2AsS2", "film": "SiGe", "fit": 1}, "method": "One abrupt interface between two stoichiometric slabs in vacuum, at 0 K, with the film strained to the substrate. Indices are on the axes of each space group's standard setting. Each crystal was relaxed beforehand in r²SCAN+rVV10 in VASP. The learned potential PET-MAD ranked its faces and endings, and with D3 chose the arrangement, and but for magnetic metals and some other magnets set the film's thinning and inner displacements and each slab's far face, which DFT holds as they are. r²SCAN+rVV10 in our DFT code (PAW, 480 eV, dipole correction) relaxed up to 6 Å on each side of the interface, and the same atoms of each slab alone, for up to three pairs of endings. The values are those of the pair with the highest work of separation less the cost of its two cuts, which is the potential's less what the bare slabs gain in DFT. Band edges are those of the unstrained bulk crystals in HSE06, plus any spin–orbit shift from r²SCAN in VASP, lined up by the atoms' potentials in each slab's middle, and followed to the interface along any field there.", "check_against_measurements": {"summary": "The valence offsets were compared with published measurements on 103 pairs, whatever face was measured, and the conduction offsets on 40, many of them derived from measured gaps. They were 0.91 and 0.93 eV off (root mean square). Half of the valence offsets were within 0.38 eV, but 19 missed by over 1 eV, and the worst by 3.9 eV. Sorted afterwards, those with a face that is said to be made neutral by a partly filled plane, or with a warning of a field, did no better than predicting no change, and those with a gap of over 6 eV were about 1.2 eV off. The work and the dipole are unchecked. About a fifth of the library was added after this comparison: most of its magnets, ordered alloys and semimetals, every crystal of over 24 atoms, and those with Pr, Nd or a noble gas.", "properties": {"valence offset": {"bar": "missed, with a mean error in a change of 0.92 eV, against a bar of 0.35 and 1.76 for predicting no change", "least_change_taken_as_resolved": "0.95 eV"}, "conduction offset": {"bar": "missed, with a mean error in a change of 0.70 eV, against a bar of 0.35 and 1.42 for predicting no change", "least_change_taken_as_resolved": "0.95 eV"}}}, "known_limit": "Our DFT code often warns that a k-mesh, which is shifted off Γ, lacks the crystal's symmetry. For 107 bulk crystals with that warning, the HSE06 gaps were within 0.1 eV of VASP's. Its effect on the slabs is untested.", "warnings": ["Nothing tests how far the two crystals would react in time, or whether this interface could be grown. Other faces, endings or oxygen contents can give very different values."], "caution": "Some of these results are doubtful; see the notes after them.", "substrate": {"formula": "Sb2AsS2", "space_group": "C2/m", "lattice_lengths_A": [10.871, 3.943, 12.561], "face": "(20-1)", "cells_in_the_ending": 1, "outer_planes_before_relaxing": "Sb₂AsS, S at 0.5 Å, SbAsS₂ at 2.6 Å, Sb at 2.9 Å", "on_the_relaxed_bare_face": "each element's outermost atom lies at a depth of 0.0 Å for Sb, 0.2 Å for As and 0.2 Å for S", "hse06_gap_eV": 0.61, "r2scan_rvv10_gap_without_spin_orbit_coupling_eV": 0.35, "spin_orbit_coupling_included": true, "bare_ionisation_energy_eV": 4.52, "bare_electron_affinity_eV": 3.92}, "film": {"formula": "SiGe", "space_group": "F-43m", "lattice_lengths_A": [5.53, 5.53, 5.53], "face": "(110)", "cells_in_the_ending": 1, "outer_planes_before_relaxing": "SiGe, SiGe at 2.0 Å", "on_the_relaxed_bare_face": "each element's outermost atom lies at a depth of 0.0 Å for Ge and 0.7 Å for Si", "note": "The lattice lengths are the unstrained crystal's, and the bare levels the strained film's.", "hse06_gap_eV": 1.01, "r2scan_rvv10_gap_without_spin_orbit_coupling_eV": 0.72, "spin_orbit_coupling_included": true, "bare_ionisation_energy_eV": 5.2, "bare_electron_affinity_eV": 4.2}, "fit": "4 cells of SiGe(110) on 2 of Sb₂AsS₂(20-1), with [1-10] along [010], in 90.2 Å² and 204 atoms; the film is strained by +3.4% and +0.8% in the plane and −1.3% along its normal", "values": {"valence_offset_eV": -0.21, "conduction_offset_eV": 0.19, "work_of_separation_J_per_m2": 0.75, "shortest_distance_across_A": 2.16, "interface_dipole_eV": 0.47, "alignment": "straddling (type I), with the lower conduction edge in Sb₂AsS₂ and the higher valence edge in Sb₂AsS₂"}, "standard_errors": {}, "definitions": {"valence_offset_eV": "The film's valence edge less the substrate's.", "conduction_offset_eV": "The film's conduction edge less the substrate's.", "work_of_separation_J_per_m2": "The energy to part the interface into two relaxed slabs, with the film still strained.", "shortest_distance_across_A": "The shortest distance between an atom of the substrate and one of the film.", "interface_dipole_eV": "How far joining raises the film's levels against the substrate's, from where a common vacuum level puts them."}, "search": ["the learned potential PET-MAD, with D3's dispersion, relaxed 32 placings, and has a work of separation of 0.78 J/m² for this one", "Sb₂AsS₂ ends, before relaxing and in one cell of its face, in Sb₂AsS, S at 0.5 Å, SbAsS₂ at 2.6 Å, Sb at 2.9 Å", "SiGe ends, before relaxing and in one cell of its face, in SiGe, SiGe at 2.0 Å", "the far face of SiGe, away from the interface, is capped with hydrogen, which the count of atoms includes"], "other_endings": [], "bonding": "shortest distance across 2.16 Å (Si–S, the film's atom first); contacts within 1.17 times their covalent radii and 0.7 Å of both atoms' shortest: Si–S 1.1 per nm² at 2.16 Å, Ge–S 1.1 per nm² at 2.30 Å, Si–As 1.1 per nm² at 2.40 Å, Ge–Sb 1.1 per nm² at 2.66 Å, Si–Sb 2.2 per nm² at 2.67–2.89 Å", "structure": {"cell_A": [[3.943, 0.0, 0.0], [0.0, 22.874, 0.0], [0.0, 0.0, 64.0]], "symbols": "Sb S As Sb S S Sb As S Sb Sb S As Sb S S Sb As S Sb Sb S As Sb S S Sb As S Sb Sb S As Sb S S Sb As S Sb Sb S As Sb S S Sb As S Sb Sb S As Sb S S Sb As S Sb Sb S As Sb S S Sb As S Sb Sb S As Sb S S Sb As S Sb Sb S As Sb S S Sb As S Sb Sb S As Sb S S Sb As S Sb Ge Si Ge Si Ge Si Ge Si Ge Si Ge Si Ge Si Ge Si Ge Si Ge Si Ge Si Ge Si H H Ge Si Ge Si Ge Si Ge Si Ge Si Ge Si Ge Si Ge Si Ge Si Ge Si Ge Si Ge Si H H Ge Si Ge Si Ge Si Ge Si Ge Si Ge Si Ge Si Ge Si Ge Si Ge Si Ge Si Ge Si H H Ge Si Ge Si Ge Si Ge Si Ge Si Ge Si Ge Si Ge Si Ge Si Ge Si Ge Si Ge Si H H", "substrate_atoms": 100, "positions_from_the_learned_potential_A": [[1.97, 3.24, 7.1], [0.0, 0.34, 7.28], [3.94, 5.05, 7.3], [0.0, 9.79, 7.3], [1.97, 7.94, 7.54], [1.97, 2.51, 9.46], [3.94, 0.66, 9.7], [3.94, 5.41, 9.7], [0.0, 10.1, 9.72], [1.97, 7.23, 9.92], [0.0, 3.34, 12.48], [1.97, 0.44, 12.72], [1.97, 5.16, 12.73], [1.97, 9.87, 12.73], [3.94, 8.03, 12.99], [3.94, 2.62, 14.88], [1.97, 0.78, 15.14], [1.97, 5.49, 15.14], [1.97, 10.21, 15.15], [3.94, 7.31, 15.39], [1.97, 3.45, 17.91], [0.0, 0.55, 18.15], [3.94, 5.27, 18.16], [3.94, 9.98, 18.17], [1.97, 8.14, 18.43], [1.97, 2.74, 20.31], [3.94, 0.89, 20.57], [3.94, 5.6, 20.58], [3.94, 10.32, 20.59], [1.97, 7.43, 20.83], [0.0, 3.56, 23.35], [1.97, 0.66, 23.59], [1.97, 5.38, 23.6], [1.97, 10.1, 23.6], [3.94, 8.25, 23.86], [3.94, 2.85, 25.75], [1.97, 1.0, 26.01], [1.97, 5.72, 26.01], [1.97, 10.43, 26.02], [3.94, 7.54, 26.26], [2.03, 3.66, 28.66], [3.92, 0.26, 29.38], [0.06, 5.47, 29.12], [0.03, 9.86, 28.9], [2.02, 8.2, 29.1], [2.07, 2.82, 31.07], [0.1, 1.22, 31.75], [0.08, 5.16, 31.53], [0.05, 9.64, 31.41], [2.05, 6.59, 32.63], [3.94, 14.67, 7.1], [1.97, 11.78, 7.28], [1.97, 16.48, 7.3], [1.97, 21.23, 7.3], [0.0, 19.38, 7.54], [0.0, 13.94, 9.46], [1.97, 12.09, 9.7], [1.97, 16.85, 9.7], [1.98, 21.53, 9.72], [3.94, 18.67, 9.92], [1.97, 14.77, 12.48], [0.0, 11.88, 12.72], [3.94, 16.59, 12.73], [3.94, 21.31, 12.73], [1.97, 19.46, 12.99], [1.97, 14.06, 14.88], [3.94, 12.22, 15.14], [3.94, 16.93, 15.14], [3.94, 21.65, 15.15], [1.97, 18.75, 15.39], [0.0, 14.88, 17.91], [1.97, 11.99, 18.15], [1.97, 16.71, 18.16], [1.97, 21.42, 18.17], [3.94, 19.57, 18.43], [3.94, 14.17, 20.31], [1.97, 12.33, 20.57], [1.97, 17.04, 20.58], [1.97, 21.76, 20.59], [3.94, 18.86, 20.83], [1.97, 15.0, 23.35], [0.0, 12.1, 23.59], [3.94, 16.82, 23.6], [3.94, 21.53, 23.6], [1.97, 19.69, 23.86], [1.97, 14.29, 25.75], [3.94, 12.44, 26.01], [3.94, 17.15, 26.01], [3.94, 21.87, 26.02], [1.97, 18.98, 26.26], [0.06, 14.64, 30.18], [2.03, 11.99, 29.61], [2.03, 16.45, 30.31], [1.51, 21.25, 28.59], [3.8, 19.55, 29.04], [0.06, 13.47, 32.45], [2.02, 11.21, 31.97], [2.05, 17.47, 32.53], [2.06, 22.12, 32.44], [0.08, 19.3, 32.25], [2.04, 11.74, 55.6], [0.07, 13.1, 55.62], [0.07, 14.57, 53.73], [2.04, 10.25, 53.74], [2.04, 11.7, 51.81], [0.07, 13.12, 51.81], [0.06, 14.56, 49.88], [2.04, 10.26, 49.88], [2.04, 11.7, 47.95], [0.07, 13.12, 47.95], [0.06, 8.84, 46.02], [2.04, 10.26, 46.02], [2.04, 11.7, 44.09], [0.07, 13.12, 44.09], [0.06, 14.56, 42.16], [2.04, 10.26, 42.16], [2.04, 11.7, 40.23], [0.07, 13.12, 40.23], [0.07, 14.52, 38.26], [2.04, 10.28, 38.27], [2.04, 11.66, 36.26], [0.07, 13.09, 36.28], [0.08, 14.66, 34.41], [2.04, 9.99, 34.53], [2.05, 10.91, 56.9], [0.07, 13.91, 56.87], [2.04, 6.02, 55.6], [0.07, 7.38, 55.62], [0.07, 8.85, 53.73], [2.04, 4.53, 53.74], [2.04, 5.98, 51.81], [0.07, 7.4, 51.81], [0.06, 8.84, 49.88], [2.04, 4.54, 49.88], [2.04, 5.98, 47.95], [0.07, 7.4, 47.95], [0.06, 3.12, 46.02], [2.04, 4.54, 46.02], [2.04, 5.98, 44.09], [0.07, 7.4, 44.09], [0.06, 8.84, 42.16], [2.04, 4.54, 42.16], [2.04, 5.98, 40.23], [0.07, 7.4, 40.23], [0.07, 8.86, 38.3], [2.04, 4.51, 38.33], [2.04, 5.96, 36.44], [0.07, 7.35, 36.44], [0.07, 8.6, 34.38], [2.05, 4.62, 34.45], [2.05, 5.19, 56.9], [0.07, 8.19, 56.87], [2.04, 0.3, 55.6], [0.07, 1.66, 55.62], [0.07, 3.13, 53.73], [2.04, 21.69, 53.74], [2.04, 0.26, 51.81], [0.07, 1.68, 51.81], [0.06, 3.12, 49.88], [2.04, 21.69, 49.88], [2.04, 0.26, 47.95], [0.07, 1.68, 47.95], [0.06, 20.28, 46.02], [2.04, 21.69, 46.02], [2.04, 0.26, 44.09], [0.07, 1.68, 44.09], [0.06, 3.12, 42.16], [2.04, 21.69, 42.16], [2.04, 0.26, 40.23], [0.07, 1.68, 40.23], [0.07, 3.11, 38.29], [2.04, 21.76, 38.24], [2.04, 0.38, 36.31], [0.07, 1.81, 36.25], [0.08, 3.19, 34.23], [2.04, 21.63, 34.53], [2.05, 22.34, 56.9], [0.07, 2.47, 56.87], [2.04, 17.46, 55.6], [0.07, 18.81, 55.62], [0.07, 20.29, 53.73], [2.04, 15.97, 53.74], [2.04, 17.42, 51.81], [0.07, 18.84, 51.81], [0.06, 20.28, 49.88], [2.04, 15.98, 49.88], [2.04, 17.42, 47.95], [0.07, 18.84, 47.95], [0.06, 14.56, 46.02], [2.04, 15.98, 46.02], [2.04, 17.42, 44.09], [0.07, 18.84, 44.09], [0.06, 20.28, 42.16], [2.04, 15.98, 42.16], [2.04, 17.42, 40.23], [0.07, 18.84, 40.23], [0.07, 20.32, 38.34], [2.04, 15.93, 38.31], [2.04, 17.41, 36.43], [0.07, 18.79, 36.5], [0.07, 20.28, 34.7], [2.05, 16.05, 34.44], [2.05, 16.62, 56.9], [0.07, 19.63, 56.87]], "relaxed_positions_A": [[1.97, 3.24, 7.1], [0.0, 0.34, 7.28], [3.94, 5.05, 7.3], [0.0, 9.79, 7.3], [1.97, 7.94, 7.54], [1.97, 2.51, 9.46], [3.94, 0.66, 9.7], [3.94, 5.41, 9.7], [0.0, 10.1, 9.72], [1.97, 7.23, 9.92], [0.0, 3.34, 12.48], [1.97, 0.44, 12.72], [1.97, 5.16, 12.73], [1.97, 9.87, 12.73], [3.94, 8.03, 12.99], [3.94, 2.62, 14.88], [1.97, 0.78, 15.14], [1.97, 5.49, 15.14], [1.97, 10.21, 15.15], [3.94, 7.31, 15.39], [1.97, 3.45, 17.91], [0.0, 0.55, 18.15], [3.94, 5.27, 18.16], [3.94, 9.98, 18.17], [1.97, 8.14, 18.43], [1.97, 2.74, 20.31], [3.94, 0.89, 20.57], [3.94, 5.6, 20.58], [3.94, 10.32, 20.59], [1.97, 7.43, 20.83], [0.0, 3.56, 23.35], [1.97, 0.66, 23.59], [1.97, 5.38, 23.6], [1.97, 10.1, 23.6], [3.94, 8.25, 23.86], [3.94, 2.85, 25.75], [1.97, 1.0, 26.01], [1.97, 5.72, 26.01], [1.97, 10.43, 26.02], [3.94, 7.54, 26.26], [2.02, 3.63, 28.72], [3.85, 0.4, 29.31], [0.05, 5.46, 29.14], [0.03, 9.88, 28.87], [2.01, 8.22, 29.1], [2.06, 2.85, 31.17], [0.09, 1.23, 31.79], [0.07, 5.19, 31.56], [0.05, 9.63, 31.38], [2.04, 6.59, 32.67], [3.94, 14.67, 7.1], [1.97, 11.78, 7.28], [1.97, 16.48, 7.3], [1.97, 21.23, 7.3], [0.0, 19.38, 7.54], [0.0, 13.94, 9.46], [1.97, 12.09, 9.7], [1.97, 16.85, 9.7], [1.98, 21.53, 9.72], [3.94, 18.67, 9.92], [1.97, 14.77, 12.48], [0.0, 11.88, 12.72], [3.94, 16.59, 12.73], [3.94, 21.31, 12.73], [1.97, 19.46, 12.99], [1.97, 14.06, 14.88], [3.94, 12.22, 15.14], [3.94, 16.93, 15.14], [3.94, 21.65, 15.15], [1.97, 18.75, 15.39], [0.0, 14.88, 17.91], [1.97, 11.99, 18.15], [1.97, 16.71, 18.16], [1.97, 21.42, 18.17], [3.94, 19.57, 18.43], [3.94, 14.17, 20.31], [1.97, 12.33, 20.57], [1.97, 17.04, 20.58], [1.97, 21.76, 20.59], [3.94, 18.86, 20.83], [1.97, 15.0, 23.35], [0.0, 12.1, 23.59], [3.94, 16.82, 23.6], [3.94, 21.53, 23.6], [1.97, 19.69, 23.86], [1.97, 14.29, 25.75], [3.94, 12.44, 26.01], [3.94, 17.15, 26.01], [3.94, 21.87, 26.02], [1.97, 18.98, 26.26], [0.06, 14.65, 30.21], [2.03, 12.0, 29.57], [2.03, 16.47, 30.36], [1.38, 21.38, 28.61], [3.78, 19.64, 29.14], [0.06, 13.47, 32.44], [2.02, 11.22, 31.94], [2.05, 17.55, 32.56], [2.05, 21.95, 32.36], [0.08, 19.39, 32.19], [2.05, 11.72, 55.6], [0.08, 13.08, 55.62], [0.08, 14.55, 53.73], [2.05, 10.23, 53.73], [2.05, 11.68, 51.8], [0.07, 13.1, 51.81], [0.07, 14.54, 49.88], [2.04, 10.24, 49.88], [2.04, 11.68, 47.95], [0.07, 13.1, 47.95], [0.07, 8.82, 46.02], [2.04, 10.24, 46.02], [2.04, 11.68, 44.09], [0.07, 13.1, 44.09], [0.07, 14.54, 42.16], [2.04, 10.24, 42.16], [2.04, 11.68, 40.22], [0.07, 13.1, 40.23], [0.07, 14.5, 38.25], [2.04, 10.26, 38.27], [2.05, 11.64, 36.25], [0.08, 13.07, 36.27], [0.08, 14.67, 34.41], [2.04, 9.95, 34.53], [2.05, 10.88, 56.89], [0.08, 13.89, 56.87], [2.05, 6.0, 55.6], [0.08, 7.36, 55.62], [0.08, 8.83, 53.73], [2.05, 4.51, 53.73], [2.05, 5.96, 51.8], [0.07, 7.38, 51.81], [0.07, 8.82, 49.88], [2.04, 4.52, 49.88], [2.04, 5.96, 47.95], [0.07, 7.38, 47.95], [0.07, 3.1, 46.02], [2.04, 4.52, 46.02], [2.04, 5.96, 44.09], [0.07, 7.38, 44.09], [0.07, 8.82, 42.16], [2.04, 4.52, 42.16], [2.04, 5.96, 40.22], [0.07, 7.38, 40.23], [0.07, 8.84, 38.29], [2.04, 4.49, 38.34], [2.04, 5.91, 36.43], [0.07, 7.31, 36.44], [0.07, 8.58, 34.38], [2.04, 4.59, 34.44], [2.05, 5.17, 56.89], [0.08, 8.17, 56.87], [2.05, 0.28, 55.6], [0.08, 1.64, 55.62], [0.08, 3.11, 53.73], [2.05, 21.67, 53.73], [2.05, 0.24, 51.8], [0.07, 1.66, 51.81], [0.07, 3.1, 49.88], [2.04, 21.67, 49.88], [2.04, 0.24, 47.95], [0.07, 1.66, 47.95], [0.07, 20.26, 46.02], [2.04, 21.67, 46.02], [2.04, 0.24, 44.09], [0.07, 1.66, 44.09], [0.07, 3.1, 42.16], [2.04, 21.67, 42.16], [2.04, 0.24, 40.22], [0.07, 1.66, 40.23], [0.07, 3.08, 38.28], [2.04, 21.74, 38.22], [2.04, 0.38, 36.27], [0.07, 1.8, 36.23], [0.07, 3.17, 34.2], [2.03, 21.6, 34.5], [2.05, 22.32, 56.89], [0.08, 2.45, 56.87], [2.05, 17.44, 55.6], [0.08, 18.79, 55.62], [0.08, 20.27, 53.73], [2.05, 15.95, 53.73], [2.05, 17.4, 51.8], [0.07, 18.82, 51.81], [0.07, 20.26, 49.88], [2.04, 15.96, 49.88], [2.04, 17.4, 47.95], [0.07, 18.81, 47.95], [0.07, 14.54, 46.02], [2.04, 15.96, 46.02], [2.04, 17.4, 44.09], [0.07, 18.81, 44.09], [0.07, 20.26, 42.16], [2.04, 15.96, 42.16], [2.04, 17.4, 40.22], [0.07, 18.81, 40.23], [0.07, 20.31, 38.33], [2.04, 15.9, 38.31], [2.04, 17.39, 36.44], [0.07, 18.77, 36.5], [0.06, 20.26, 34.7], [2.06, 16.06, 34.44], [2.05, 16.6, 56.89], [0.08, 19.61, 56.87]], "largest_force_eV_per_A": 0.041}, "notes_on_the_results": {"warnings": ["Alone, the slab of SiGe has states deep in its gap, as a face that isn't fully reconstructed does. Its bare levels, the dipole and the work may therefore be far from a real surface's, and so may the line-up where the crystals hardly bond.", "The joined cell has next to no gap in r²SCAN, so the offsets depend on how the states there are filled.", "The joined cell has rearranged, moving an atom of S in Sb₂AsS₂ by 1.6 Å, and another search could end elsewhere."]}, "run_times": ["structure search with the learned potential PET-MAD and D3 (204 atoms): 353 s on 16 vCPUs (Intel Xeon).", "r²SCAN+rVV10 potentials and edges of a bulk crystal in our DFT code, 2 runs (2 to 10 atoms): 3 to 7 s each on 16 vCPUs (AMD EPYC).", "HSE06 band edges of a bulk crystal in our DFT code, 2 runs (2 to 10 atoms): 4 to 13 s each on 16 vCPUs (AMD EPYC).", "r²SCAN+rVV10 relaxation of a slab in our DFT code, 3 runs (100 to 204 atoms): 181 to 3,375 s each on 16 vCPUs (AMD EPYC, Intel Xeon).", "r²SCAN+rVV10 single point of a slab in our DFT code (204 atoms): 290 s on 60 vCPUs (AMD EPYC).", "r²SCAN+rVV10 single point of a slab in our DFT code, 2 runs (100 to 104 atoms): 79 to 132 s each on 16 vCPUs (AMD EPYC)."]}